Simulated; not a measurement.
{"material": "Imma Zn₂SnO₄(001) [spinel (100)] on P4₂/mnm GeO₂(110)", "family": "junctions of semiconductors and insulators", "design": {"substrate": "GeO2", "film": "Zn2SnO4", "fit": 1}, "method": "One abrupt interface between two stoichiometric slabs in vacuum, at 0 K, with the film strained to the substrate. Indices are on the axes of each space group's standard setting. Each crystal was relaxed beforehand in r²SCAN+rVV10 in VASP. The learned potential PET-MAD ranked its faces and endings, and with D3 chose the arrangement, and but for magnetic metals and some other magnets set the film's thinning and inner displacements and each slab's far face, which DFT holds as they are. r²SCAN+rVV10 in our DFT code (PAW, 480 eV, dipole correction) relaxed up to 6 Å on each side of the interface, and the same atoms of each slab alone, for up to three pairs of endings. The values are those of the pair with the highest work of separation less the cost of its two cuts, which is the potential's less what the bare slabs gain in DFT. That pair's bare film is then compared, by its shape, with a table, made once beforehand, of the substrates that this library's calculations relaxed for the same cut of its face. Here the most like of them lies clearly above the lowest in a cell that tiles this one, of those with no more paired anions. So the film is also started from that lowest slab, strained to fit, and relaxed and run in the same way as the search's. It ends 0.17 J/m² lower, so the work of separation, the film's bare levels and the dipole are that film's. The field that carries the film's band edges to the interface in the joined cell is still fitted with the search's own film. Band edges are those of the unstrained bulk crystals in HSE06, plus any spin–orbit shift, lined up by the atoms' potentials in each slab's middle, and followed to the interface along any field there. The spin–orbit shifts of GeO₂ and Zn₂SnO₄ are from r²SCAN in VASP.", "check_against_measurements": {"summary": "The valence offsets were compared with published measurements on 103 pairs, whatever face was measured, and the conduction offsets on 40, many of them derived from measured gaps. They were 0.91 and 0.93 eV off (root mean square). Half of the valence offsets were within 0.38 eV, but 19 missed by over 1 eV, and the worst by 3.9 eV. Sorted afterwards, those with a face that is said to be made neutral by a partly filled plane, or with a warning of a field, did no better than predicting no change, and those with a gap of over 6 eV were about 1.2 eV off. The work and the dipole are unchecked. About a fifth of the library was added after this comparison: most of its magnets, ordered alloys and semimetals, every crystal of over 24 atoms, and those with Pr, Nd or a noble gas.", "properties": {"valence offset": {"bar": "missed, with a mean error in a change of 0.92 eV, against a bar of 0.35 and 1.76 for predicting no change", "least_change_taken_as_resolved": "0.95 eV"}, "conduction offset": {"bar": "missed, with a mean error in a change of 0.70 eV, against a bar of 0.35 and 1.42 for predicting no change", "least_change_taken_as_resolved": "0.95 eV"}}}, "known_limit": "Our DFT code often warns that a k-mesh, which is shifted off Γ, lacks the crystal's symmetry. For 107 bulk crystals with that warning, the HSE06 gaps were within 0.1 eV of VASP's. Its effect on the slabs is untested.", "warnings": ["Zn₂SnO₄ is a small ordered cell, which stands for a crystal whose mixed atoms are usually disordered. Its gap and band edges may differ from a random one's by a few tenths of an eV.", "Nothing tests how far the two crystals would react in time, or whether this interface could be grown. Other faces, endings or oxygen contents can give very different values."], "caution": "Some of these results are doubtful; see the notes after them.", "substrate": {"formula": "GeO2", "space_group": "P4_2/mnm", "lattice_lengths_A": [4.4, 4.4, 2.875], "face": "(110)", "cells_in_the_ending": 1, "outer_planes_before_relaxing": "O, Ge₂O₂ at 1.2 Å, O at 2.4 Å", "on_the_relaxed_bare_face": "each element's outermost atom lies at a depth of 0.0 Å for O and 1.1 Å for Ge", "hse06_gap_eV": 3.75, "r2scan_rvv10_gap_without_spin_orbit_coupling_eV": 2.51, "spin_orbit_coupling_included": true, "bare_ionisation_energy_eV": 9.31, "bare_electron_affinity_eV": 5.56}, "film": {"formula": "Zn2SnO4", "space_group": "Imma", "lattice_lengths_A": [5.984, 6.236, 8.66], "face": "(001)", "cells_in_the_ending": 1, "outer_planes_before_relaxing": "Zn, Zn₂O₄ at 0.9 Å, Zn at 1.9 Å", "on_the_relaxed_bare_face": "each element's outermost atom lies at a depth of 0.0 Å for O, 0.3 Å for Zn and 3.0 Å for Sn", "note": "The lattice lengths are the unstrained crystal's, and the bare levels the strained film's.", "hse06_gap_eV": 2.82, "r2scan_rvv10_gap_without_spin_orbit_coupling_eV": 1.53, "spin_orbit_coupling_included": true, "bare_ionisation_energy_eV": 6.54, "bare_electron_affinity_eV": 3.72}, "fit": "1 cell of Zn₂SnO₄(001) on 2 of GeO₂(110), with [100] along [001], in 35.8 Å² and 156 atoms; the film is strained by −0.2% and −3.9% in the plane and +2.5% along its normal", "values": {"valence_offset_eV": 0.85, "conduction_offset_eV": -0.09, "work_of_separation_J_per_m2": 1.24, "shortest_distance_across_A": 1.81, "interface_dipole_eV": -1.93, "alignment": "between types I and II, as the two conduction edges are nearly level"}, "standard_errors": {}, "definitions": {"valence_offset_eV": "The film's valence edge less the substrate's.", "conduction_offset_eV": "The film's conduction edge less the substrate's.", "work_of_separation_J_per_m2": "The energy to part the interface into two relaxed slabs, with the film still strained.", "shortest_distance_across_A": "The shortest distance between an atom of the substrate and one of the film.", "interface_dipole_eV": "How far joining raises the film's levels against the substrate's, from where a common vacuum level puts them."}, "search": ["the learned potential PET-MAD, with D3's dispersion, relaxed 32 placings of 2 pairs of endings, and has a work of separation of 1.30 J/m² for this one, against its own bare slabs", "GeO₂ ends, before relaxing and in one cell of its face, in O, Ge₂O₂ at 1.2 Å, O at 2.4 Å", "Zn₂SnO₄ ends, before relaxing and in one cell of its face, in Zn, Zn₂O₄ at 0.9 Å, Zn at 1.9 Å", "Zn₂SnO₄'s indices are on its ordered cell's axes, and its (001) is the (100) face of its parent spinel"], "other_endings": ["with Zn₂SnO₄ ending in Sn₂O₄, Zn at 1.2 Å, Zn₂O₄ at 2.2 Å, the search's own cells rank 0.76 J/m² behind in the same DFT, and that pair was taken no further"], "bonding": "shortest distance across 1.81 Å (O–Ge, the film's atom first); contacts within 1.17 times their covalent radii and 0.7 Å of both atoms' shortest: O–Ge 2.8 per nm² at 1.81 Å, Zn–O 5.6 per nm² at 2.01–2.07 Å", "structure": {"cell_A": [[5.751, 0.0, 0.0], [0.0, 6.222, 0.0], [0.0, 0.0, 60.48]], "symbols": "O Ge Ge O O O O Ge Ge O O O O Ge Ge O O O O Ge Ge O O O O Ge Ge O O O O Ge Ge O O O O Ge Ge O O O O Ge Ge O O O O Ge Ge O O O O Ge Ge O O O O Ge Ge O O O O Ge Ge O O O O O Sn Sn O O Zn O O Zn Zn O O Zn O O Sn Sn O O Zn O O Zn Zn O O Zn O O Sn Sn O O Zn O O Zn Zn O O Zn O O Sn Sn O O Zn O O Zn Zn O O Zn O O Sn Sn O O Zn O O Zn Zn O O Zn O O Sn Sn O O Zn O O Zn Zn O O Zn", "substrate_atoms": 72, "positions_from_the_learned_potential_A": [[5.75, 0.0, 7.82], [5.75, 3.11, 9.2], [1.44, 6.22, 8.89], [1.44, 1.96, 8.92], [1.44, 4.26, 8.91], [0.0, 6.22, 10.26], [5.75, 3.11, 11.0], [5.75, 6.22, 12.13], [1.44, 3.11, 12.24], [1.44, 5.0, 12.19], [1.44, 1.22, 12.18], [0.0, 3.11, 13.4], [0.0, 0.0, 14.09], [0.0, 3.11, 15.3], [1.44, 0.0, 15.3], [1.44, 1.9, 15.3], [1.44, 4.32, 15.3], [0.0, 0.0, 16.51], [0.0, 3.11, 17.2], [0.0, 0.0, 18.41], [1.44, 3.11, 18.41], [1.44, 5.01, 18.41], [1.44, 1.21, 18.41], [0.0, 3.11, 19.62], [0.0, 0.0, 20.31], [0.0, 3.11, 21.52], [1.46, 0.01, 21.5], [1.44, 1.9, 21.51], [1.44, 4.33, 21.54], [5.75, 0.04, 22.67], [0.01, 3.05, 23.43], [0.0, 6.22, 24.43], [1.45, 3.09, 24.71], [1.38, 5.01, 24.63], [1.4, 1.17, 24.75], [0.0, 3.16, 25.86], [2.87, 0.0, 7.82], [2.87, 3.11, 9.2], [4.31, 6.22, 8.89], [4.31, 1.96, 8.92], [4.31, 4.26, 8.91], [2.88, 6.22, 10.26], [2.87, 3.11, 11.0], [2.87, 6.22, 12.13], [4.31, 3.11, 12.24], [4.31, 5.0, 12.19], [4.31, 1.22, 12.18], [2.88, 3.11, 13.4], [2.88, 0.0, 14.09], [2.88, 3.11, 15.3], [4.31, 0.0, 15.3], [4.31, 1.9, 15.3], [4.31, 4.32, 15.3], [2.88, 0.0, 16.51], [2.88, 3.11, 17.2], [2.88, 0.0, 18.41], [4.31, 3.11, 18.41], [4.31, 5.01, 18.41], [4.31, 1.21, 18.41], [2.88, 3.11, 19.62], [2.88, 0.0, 20.31], [2.88, 3.11, 21.54], [4.29, 0.0, 21.49], [4.31, 1.9, 21.51], [4.31, 4.32, 21.54], [2.88, 0.02, 22.77], [2.88, 3.06, 23.43], [2.85, 6.17, 24.82], [4.34, 3.11, 24.66], [4.36, 5.03, 24.66], [4.36, 1.16, 24.86], [2.93, 3.13, 25.83], [0.3, 4.04, 52.66], [2.95, 4.04, 52.66], [1.62, 2.49, 52.45], [1.62, 5.6, 52.45], [2.94, 0.93, 52.57], [0.3, 0.93, 52.57], [4.5, 4.04, 51.39], [1.62, 2.4, 50.43], [1.62, 5.68, 50.43], [3.08, 0.93, 50.38], [0.16, 0.93, 50.39], [4.49, 5.66, 50.22], [4.5, 2.42, 50.22], [1.62, 4.04, 49.38], [3.12, 0.93, 48.19], [0.12, 0.93, 48.18], [4.5, 5.6, 48.16], [4.5, 2.49, 48.16], [0.12, 4.04, 48.1], [3.13, 4.04, 48.1], [1.62, 0.93, 46.87], [4.5, 5.52, 46.11], [4.5, 2.57, 46.11], [0.19, 4.04, 45.94], [3.06, 4.04, 45.94], [1.62, 2.57, 45.77], [1.62, 5.52, 45.77], [4.5, 0.93, 45.02], [0.24, 4.04, 43.75], [3.0, 4.05, 43.75], [1.62, 2.49, 43.72], [1.62, 5.6, 43.72], [3.0, 0.93, 43.7], [0.24, 0.93, 43.7], [4.5, 4.05, 42.43], [1.62, 2.41, 41.68], [1.62, 5.68, 41.68], [3.06, 0.93, 41.5], [0.19, 0.93, 41.5], [4.5, 5.68, 41.33], [4.5, 2.41, 41.33], [1.62, 4.05, 40.58], [3.12, 0.93, 39.31], [0.13, 0.93, 39.31], [4.5, 5.6, 39.28], [4.5, 2.49, 39.29], [0.13, 4.04, 39.26], [3.12, 4.04, 39.26], [1.62, 0.93, 37.99], [4.5, 5.52, 37.24], [4.5, 2.57, 37.24], [0.19, 4.04, 37.07], [3.06, 4.04, 37.07], [1.62, 2.57, 36.89], [1.62, 5.52, 36.89], [4.5, 0.93, 36.14], [0.24, 4.04, 34.87], [3.0, 4.05, 34.87], [1.62, 2.49, 34.85], [1.62, 5.6, 34.85], [3.0, 0.93, 34.82], [0.24, 0.93, 34.82], [4.5, 4.05, 33.56], [1.62, 2.39, 32.81], [1.62, 5.7, 32.82], [3.07, 0.91, 32.64], [0.17, 0.94, 32.65], [4.51, 5.69, 32.45], [4.47, 2.38, 32.5], [1.64, 4.07, 31.75], [3.14, 0.9, 30.38], [0.11, 0.95, 30.45], [4.55, 5.53, 30.38], [4.46, 2.52, 30.44], [0.13, 3.99, 30.5], [3.13, 4.06, 30.49], [1.59, 1.67, 29.47], [4.64, 5.33, 28.33], [4.44, 2.46, 28.39], [0.04, 3.79, 27.77], [3.04, 4.17, 27.61], [1.67, 3.0, 28.22], [2.74, 6.01, 26.62], [3.91, 0.9, 27.56]], "relaxed_positions_A": [[5.75, 0.0, 7.82], [5.75, 3.11, 9.2], [1.44, 6.22, 8.89], [1.44, 1.96, 8.92], [1.44, 4.26, 8.91], [0.0, 6.22, 10.26], [5.75, 3.11, 11.0], [5.75, 6.22, 12.13], [1.44, 3.11, 12.24], [1.44, 5.0, 12.19], [1.44, 1.22, 12.18], [0.0, 3.11, 13.4], [0.0, 0.0, 14.09], [0.0, 3.11, 15.3], [1.44, 0.0, 15.3], [1.44, 1.9, 15.3], [1.44, 4.32, 15.3], [0.0, 0.0, 16.51], [0.0, 3.11, 17.2], [0.0, 0.0, 18.41], [1.44, 3.11, 18.41], [1.44, 5.01, 18.41], [1.44, 1.21, 18.41], [0.0, 3.11, 19.62], [0.0, 0.0, 20.31], [0.0, 3.11, 21.53], [1.46, 0.01, 21.5], [1.44, 1.9, 21.5], [1.44, 4.33, 21.54], [5.74, 0.04, 22.67], [0.01, 3.04, 23.42], [-0.0, 6.21, 24.43], [1.45, 3.08, 24.71], [1.38, 5.0, 24.62], [1.39, 1.17, 24.74], [0.01, 3.16, 25.86], [2.87, 0.0, 7.82], [2.87, 3.11, 9.2], [4.31, 6.22, 8.89], [4.31, 1.96, 8.92], [4.31, 4.26, 8.91], [2.88, 6.22, 10.26], [2.87, 3.11, 11.0], [2.87, 6.22, 12.13], [4.31, 3.11, 12.24], [4.31, 5.0, 12.19], [4.31, 1.22, 12.18], [2.88, 3.11, 13.4], [2.88, 0.0, 14.09], [2.88, 3.11, 15.3], [4.31, 0.0, 15.3], [4.31, 1.9, 15.3], [4.31, 4.32, 15.3], [2.88, 0.0, 16.51], [2.88, 3.11, 17.2], [2.88, 0.0, 18.41], [4.31, 3.11, 18.41], [4.31, 5.01, 18.41], [4.31, 1.21, 18.41], [2.88, 3.11, 19.62], [2.88, 0.0, 20.31], [2.88, 3.11, 21.54], [4.29, 0.01, 21.5], [4.31, 1.9, 21.5], [4.31, 4.33, 21.54], [2.88, 0.02, 22.77], [2.88, 3.06, 23.43], [2.85, 6.17, 24.83], [4.34, 3.11, 24.67], [4.36, 5.02, 24.65], [4.36, 1.15, 24.85], [2.93, 3.13, 25.83], [0.3, 4.04, 52.66], [2.95, 4.04, 52.66], [1.63, 2.48, 52.45], [1.63, 5.59, 52.45], [2.94, 0.93, 52.57], [0.31, 0.93, 52.57], [4.5, 4.04, 51.39], [1.62, 2.4, 50.44], [1.62, 5.68, 50.43], [3.08, 0.93, 50.38], [0.16, 0.93, 50.39], [4.5, 5.65, 50.22], [4.5, 2.42, 50.22], [1.63, 4.04, 49.38], [3.13, 0.93, 48.19], [0.13, 0.93, 48.19], [4.5, 5.59, 48.16], [4.5, 2.48, 48.16], [0.12, 4.04, 48.1], [3.13, 4.04, 48.1], [1.63, 0.93, 46.87], [4.5, 5.51, 46.11], [4.5, 2.57, 46.11], [0.19, 4.04, 45.94], [3.07, 4.04, 45.94], [1.63, 2.57, 45.77], [1.63, 5.51, 45.77], [4.5, 0.93, 45.02], [0.25, 4.04, 43.75], [3.01, 4.04, 43.75], [1.63, 2.48, 43.72], [1.63, 5.59, 43.72], [3.01, 0.93, 43.7], [0.25, 0.93, 43.7], [4.5, 4.04, 42.43], [1.63, 2.4, 41.68], [1.63, 5.68, 41.68], [3.07, 0.93, 41.51], [0.19, 0.93, 41.5], [4.5, 5.68, 41.33], [4.5, 2.4, 41.33], [1.63, 4.04, 40.58], [3.12, 0.93, 39.31], [0.13, 0.93, 39.31], [4.5, 5.59, 39.29], [4.5, 2.48, 39.29], [0.13, 4.04, 39.26], [3.12, 4.04, 39.26], [1.63, 0.93, 37.99], [4.5, 5.51, 37.24], [4.5, 2.57, 37.24], [0.19, 4.04, 37.07], [3.07, 4.04, 37.07], [1.63, 2.57, 36.9], [1.63, 5.51, 36.89], [4.5, 0.93, 36.14], [0.25, 4.04, 34.87], [3.01, 4.04, 34.87], [1.63, 2.48, 34.85], [1.63, 5.59, 34.85], [3.01, 0.93, 34.82], [0.25, 0.93, 34.82], [4.5, 4.04, 33.56], [1.63, 2.38, 32.81], [1.63, 5.7, 32.82], [3.08, 0.9, 32.65], [0.17, 0.93, 32.65], [4.52, 5.69, 32.44], [4.48, 2.37, 32.49], [1.64, 4.06, 31.75], [3.15, 0.9, 30.36], [0.12, 0.94, 30.44], [4.56, 5.53, 30.39], [4.47, 2.51, 30.44], [0.14, 3.98, 30.5], [3.14, 4.06, 30.48], [1.6, 1.68, 29.47], [4.65, 5.34, 28.32], [4.44, 2.46, 28.38], [0.05, 3.79, 27.77], [3.06, 4.16, 27.62], [1.68, 3.02, 28.23], [2.75, 6.0, 26.62], [3.93, 0.88, 27.56]], "largest_force_eV_per_A": 0.091}, "notes_on_the_results": {"warnings": ["The joined cell has rearranged, moving an atom of O in Zn₂SnO₄ by 1.9 Å, and another search could end elsewhere.", "Alone, the slab of Zn₂SnO₄ has rearranged, moving an atom of Zn by 2.3 Å. Its bare levels are that slab's, and the work is measured against it.", "The joined cell is the search's own, and wasn't started again from the lower bare film, so it may not be the lowest. A lower one would have a higher work, and could have another line-up and dipole.", "The comparison with measurements had each search's own bare slabs and joined cell, so it doesn't test a work that is found this way."]}, "run_times": ["structure search with the learned potential PET-MAD and D3 (156 atoms): 392 s on 16 vCPUs (Intel Xeon).", "r²SCAN+rVV10 potentials and edges of a bulk crystal in our DFT code, 2 runs (6 to 14 atoms): 4 to 10 s each on 16 vCPUs (AMD EPYC).", "HSE06 band edges of a bulk crystal in our DFT code, 2 runs (6 to 14 atoms): 5 to 15 s each on 16 vCPUs (AMD EPYC).", "r²SCAN+rVV10 relaxation of a slab in our DFT code, 5 runs (72 to 156 atoms): 91 to 1,055 s each on 16 vCPUs (AMD EPYC).", "r²SCAN+rVV10 single point of a slab in our DFT code, 5 runs (72 to 156 atoms): 41 to 245 s each on 16 vCPUs (AMD EPYC, Intel Xeon).", "r²SCAN+rVV10 relaxation of the film that starts from the table's slab in our DFT code (84 atoms): 482 s on 16 vCPUs (Intel Xeon).", "r²SCAN+rVV10 single point of the film that starts from the table's slab in our DFT code (84 atoms): 55 s on 16 vCPUs (Intel Xeon).", "HSE06 band edges of GeO₂, at listed points and over the zone, in our DFT code (6 atoms): 7 s on 16 vCPUs (AMD EPYC).", "HSE06 band edges of Zn₂SnO₄, at listed points and over the zone, in our DFT code (14 atoms): 13 s on 16 vCPUs (Intel Xeon)."]}